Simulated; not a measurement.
{"reaction": "YCl3 + HCOOH → Y(HCOO)Cl2 + HCl", "what": "Protolysis in the gas: the HCOO of HCOOH takes the place of Cl on Y, and that leaves with its H.", "abbreviations": {"HCOO": "formate"}, "about": "One reaction of two uncharged molecules in the gas. The first is a precursor for atomic layer or chemical vapour deposition, a fragment of one or the product of its earlier exchanges, and the other a co-reactant, etchant, by-product or radical that it may meet. Such reactions run where doses overlap, and are only analogues of those on a surface. The reaction was listed by rule, so the same pair may react faster in another way, and its molecules may never have been made. Each is taken as a monomer, though some, such as BH3 and many of Al's, dimerise. Formulas show which atoms are joined, and no multiple bonds.", "method": {"program": "PySCF 2.15.1, in Gaussian basis sets with density fitting. Elements beyond Kr have scalar-relativistic core potentials, and lighter ones no relativity.", "search": "The learned potential OrbMol-v2 searched each molecule's shapes, conformers and spins. It sought the path from random guesses with the bonds half made, and by drawing the free molecules together, and followed each saddle down on both sides. Isomers of one complex are taken to interconvert freely.", "structures": "The lowest few forms of each molecule and the lowest path's saddles were relaxed in ωB97X-D3(BJ), in def2-TZVP with def2-SVP on C and H. So were that path's intermediates, and the reactants' complex and the deepest one where the potential binds them by over 34 kJ/mol, in one whole spin. That functional also gave the harmonic vibrations (by finite differences), the dipoles, the Mayer bond orders and the Hirshfeld charges, whose free atoms are spherical, spin-restricted Hartree–Fock ones.", "energies": "Single points on those structures in def2-TZVPD, with no counterpoise correction. ωB97M-V is the main method, and each molecule has the spin that is lowest in it. Open shells are unrestricted, and so is a singlet saddle, pair's complex or molecule with a partly filled d shell, where ωB97X-D3(BJ) finds that lower. Those states were tested for stability only in that functional, from which the others start. The d⁰ molecules of Cr, Ru and Os were tested too, unless a doubt says otherwise, but are taken as open shells only where all four functionals prefer that by 8 kJ/mol or more, since exact exchange favours it. Other singlet molecules are restricted and untested. r²SCAN has no exact exchange, and usually puts barriers too low. Spin–orbit coupling is left out, but for the levels of free O, OH and halogen atoms, which are from separate first-order PBE0 runs in our DFT code.", "CCSD(T)": "On restricted Hartree–Fock orbitals with a frozen core, in def2-TZVPP, plus MP2's change on going to def2-QZVPP. It isn't extrapolated to a complete basis. Transition metals' outer s and p shells, and the d shells of Ga to Br and In to I, are correlated in these valence bases with no counterpoise correction, which overbinds their saddles and complexes (by up to 26 kJ/mol, or 39%, in a few tests in MP2).", "thermal_terms": "Ideal gases at 1 bar, of rigid rotors with unscaled harmonic vibrations, each in one conformer. The entropy of modes under about 100 cm⁻¹ is damped by Grimme's formula. All the methods share these terms.", "rates": "Transition-state theory from the free reactants over each saddle, with Eckart's tunnelling. That is in series with their meeting, as hard spheres 5 Å across, and with the products' parting, by detailed balance with such a meeting (or for a single product, with its falling apart at kT/h). They're forward rates, in the limit of high pressure, with any complex in a steady state. An error of 10 kJ/mol changes one eightfold at 300 °C. The shared entropies' error can be tenfold too, and isn't in the spread."}, "known_errors": ["Against measurements on small molecules, ωB97M-V missed three of our five marks. Its reaction enthalpies are off by 7 kJ/mol on average (8%) in 27 cases with no transition metal, which passed, and by 20 (24%) in 14 with one, which missed. Its 16 rates of abstraction are off threefold on average, which passed. Its 12 other rates are off twentyfold, and their changes between like cases by 106%, which missed. The worst are its only two of transition metals: Ti(NMe2)4 with NH3 is ten million times too slow, for no known reason, and Fe(CO)4 with H2, which changes spin, 20,000 times too fast. Its 20 activation energies are off by 7 kJ/mol (42%), which missed. In that order CCSD(T), which lacks that Ti case, is off by 6%, 16%, elevenfold, eightfold and 21%. Four more cases have no calculated rate. Nearly all the rates are of silanes and germanes, and none is of Mo, W, Ru, Rh or Ir, nor of an exchange between centres, a silylation, an addition to an oxo or a transfer of O.", "In 47 random cases with a rate, most of them small, a separate search from other random starts gave one over ten times higher in 1 (2%), by 300,000 times, and over ten times lower in 2.", "DFT refines only the potential's lowest saddle for a stage, unless that fails. "], "molecules": {"YCl3": {"spin": "singlet", "reacting_bonds": ["Y–Cl 2.43 Å, order 1.02"], "charges_e": ["Y +0.87"], "dipole_D": 0.06, "symmetry_number": 6}, "HCOOH": {"spin": "singlet", "reacting_bonds": ["H–O 0.97 Å, order 0.95"], "dipole_D": 1.52, "symmetry_number": 1}, "Y(HCOO)Cl2": {"spin": "singlet", "reacting_bonds": ["Y–O 2.26 Å, order 0.50; summed over that group's 2 donor atoms, 1.00"], "charges_e": ["Y +0.85"], "dipole_D": 3.21, "symmetry_number": 2}, "HCl": {"spin": "singlet", "reacting_bonds": ["H–Cl 1.28 Å, order 0.99"], "dipole_D": 1.26, "symmetry_number": 1}}, "reaction_enthalpy_at_298_K_kJ_mol": {"ωB97M-V": -51.8, "PW6B95-D3(BJ)": -49.0, "PBE0-D3(BJ)": -46.1, "r²SCAN-D4": -50.6, "CCSD(T)": -58.3, "range": "12.2 kJ/mol, 24% of their mean size", "signs": "agree"}, "of_which_zero_point_kJ_mol": -11.3, "reaction_entropy_at_298_K_J_mol_K": -23.9, "ωB97M-V_reaction_free_energy_at_1_bar_kJ_mol": {"100 °C": -42.8, "200 °C": -40.5, "300 °C": -38.4, "400 °C": -36.4}, "paths": [{"whole_spin": "singlet", "tries": 192, "path": "The lowest found. A lower one may exist.", "stages": [{"saddle_between": "the reactants' complex and the products' complex, by descents in DFT", "imaginary_mode_cm-1": "249i", "enthalpy_over_the_free_reactants_at_298_K_kJ_mol": {"ωB97M-V": -77.1, "PW6B95-D3(BJ)": -73.1, "PBE0-D3(BJ)": -79.0, "r²SCAN-D4": -87.9, "CCSD(T)": -81.8, "range": "14.8 kJ/mol, 19% of their mean size", "signs": "agree"}, "of_which_zero_point_kJ_mol": -9.5, "entropy_at_298_K_J_mol_K": -161.7, "parting": ["Y–Cl 2.70 Å, order 0.47", "H–O 1.44 Å, order 0.17"], "forming": ["Y–O 2.25 Å, order 0.49; summed over that group's 2 donor atoms, 0.72", "H–Cl 1.39 Å, order 0.72"], "charge_on_the_first_reactants_atoms_e": 0.06, "structure_Å": "Y 0.00 0.00 0.00; Cl 0.52 1.73 1.63; Cl 1.81 -2.00 -0.09; Cl -0.07 0.72 -2.32; O -1.95 -1.02 0.49; C -1.59 -1.84 1.37; H -2.36 -2.39 1.95; O -0.37 -2.05 1.66; H 0.80 -2.26 0.84"}], "lowest_complexes_found": [{"what": "the reactants' complex", "enthalpy_over_the_free_reactants_at_298_K_kJ_mol": {"ωB97M-V": -150.2, "PW6B95-D3(BJ)": -144.8, "PBE0-D3(BJ)": -150.5, "r²SCAN-D4": -152.7, "range": "7.9 kJ/mol, 5% of their mean size", "signs": "agree"}, "entropy_at_298_K_J_mol_K": -156.7, "parting": ["Y–Cl 2.52 Å, order 0.77", "H–O 1.01 Å, order 0.84"], "forming": ["Y–O 2.27 Å, order 0.35", "H–Cl 2.04 Å, order 0.18"], "charge_on_the_first_reactants_atoms_e": -0.19}]}], "rates": {"°C": [100, 200, 300, 400], "log10_rate_constant_cm3_per_molecule_and_s": {"ωB97M-V": [-9.4, -9.4, -9.4, -9.4], "PW6B95-D3(BJ)": [-9.4, -9.4, -9.4, -9.4], "PBE0-D3(BJ)": [-9.4, -9.4, -9.4, -9.4], "r²SCAN-D4": [-9.4, -9.4, -9.3, -9.3], "CCSD(T)": [-9.4, -9.4, -9.4, -9.3], "range": [0.0, 0.0, 0.1, 0.1]}, "ωB97M-V_log10_chance_per_collision": [0.0, 0.0, 0.0, -0.1], "ωB97M-V_limited_at_300_°C_by": "the reactants' meeting, so this is only a ceiling, and the need to line up can make the real rate far lower", "ωB97M-V_tunnelling_factor_at_the_highest_saddle": [1.0, 1.0, 1.0, 1.0]}, "doubts": ["Some of these results are doubtful; see the notes after them."], "notes_on_the_results": {"doubts": ["Its highest saddle lies below the free reactants in electronic energy, where transition-state theory overstates the rate. No barrier was sought on the way into the complex before it."]}, "run_times": ["search over shapes, conformers and spins, with the learned potential OrbMol-v2, 4 runs (2 to 7 atoms): 10 to 32 s each on 4 vCPUs (AMD EPYC).", "ωB97X-D3(BJ) relaxations and vibrations, and single points in four functionals, in PySCF, 2 runs (4 to 7 atoms): 78 to 220 s each on 8 vCPUs (AMD EPYC).", "ωB97X-D3(BJ) relaxations and vibrations, and single points in four functionals, in PySCF, 2 runs (2 to 5 atoms): 8 to 63 s each on 4 vCPUs (AMD EPYC).", "search for a reaction's path, with the learned potential OrbMol-v2, 2 runs (9 atoms): 205 to 323 s each on 16 vCPUs (AMD EPYC).", "ωB97X-D3(BJ) saddle search and vibrations, and single points in four functionals, in PySCF (9 atoms): 1,143 s on 8 vCPUs (AMD EPYC).", "ωB97X-D3(BJ) relaxation of a complex, its vibrations, and single points in four functionals, in PySCF (9 atoms): 450 s on 8 vCPUs (AMD EPYC).", "CCSD(T) in a triple-zeta basis, and MP2 in that and a quadruple-zeta one, in PySCF (9 atoms): 826 s on 16 vCPUs (AMD EPYC).", "CCSD(T) in a triple-zeta basis, and MP2 in that and a quadruple-zeta one, in PySCF, 2 runs (4 to 7 atoms): 117 to 591 s each on 8 vCPUs (AMD EPYC).", "CCSD(T) in a triple-zeta basis, and MP2 in that and a quadruple-zeta one, in PySCF, 2 runs (2 to 5 atoms): 4 to 26 s each on 4 vCPUs (AMD EPYC)."]}